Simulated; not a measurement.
{"material": "Immm Na₂PtO₂(001) on I4₁/amd HfSiO₄(110)", "family": "junctions of semiconductors and insulators", "design": {"substrate": "HfSiO4", "film": "Na2PtO2", "fit": 1}, "method": "One abrupt interface between two stoichiometric slabs in vacuum, at 0 K, with the film strained to the substrate. Indices are on the axes of each space group's standard setting. Each crystal was relaxed beforehand in r²SCAN+rVV10 in VASP. The learned potential PET-MAD ranked its faces and endings, and with D3 chose the arrangement, and but for magnetic metals and some other magnets set the film's thinning and inner displacements and each slab's far face, which DFT holds as they are. r²SCAN+rVV10 in our DFT code (PAW, 480 eV, dipole correction) relaxed up to 6 Å on each side of the interface, and the same atoms of each slab alone, for up to three pairs of endings. The values are those of the pair with the highest work of separation less the cost of its two cuts, which is the potential's less what the bare slabs gain in DFT. Band edges are those of the unstrained bulk crystals in HSE06, plus any spin–orbit shift from r²SCAN in VASP, lined up by the atoms' potentials in each slab's middle, and followed to the interface along any field there.", "check_against_measurements": {"summary": "The valence offsets were compared with published measurements on 103 pairs, whatever face was measured, and the conduction offsets on 40, many of them derived from measured gaps. They were 0.91 and 0.93 eV off (root mean square). Half of the valence offsets were within 0.38 eV, but 19 missed by over 1 eV, and the worst by 3.9 eV. Sorted afterwards, those with a face that is said to be made neutral by a partly filled plane, or with a warning of a field, did no better than predicting no change, and those with a gap of over 6 eV were about 1.2 eV off. The work and the dipole are unchecked. About a fifth of the library was added after this comparison: most of its magnets, ordered alloys and semimetals, every crystal of over 24 atoms, and those with Pr, Nd or a noble gas.", "properties": {"valence offset": {"bar": "missed, with a mean error in a change of 0.92 eV, against a bar of 0.35 and 1.76 for predicting no change", "least_change_taken_as_resolved": "0.95 eV"}, "conduction offset": {"bar": "missed, with a mean error in a change of 0.70 eV, against a bar of 0.35 and 1.42 for predicting no change", "least_change_taken_as_resolved": "0.95 eV"}}}, "known_limit": "Our DFT code often warns that a k-mesh, which is shifted off Γ, lacks the crystal's symmetry. For 107 bulk crystals with that warning, the HSE06 gaps were within 0.1 eV of VASP's. Its effect on the slabs is untested.", "warnings": ["Nothing tests how far the two crystals would react in time, or whether this interface could be grown. Other faces, endings or oxygen contents can give very different values."], "caution": "Some of these results are doubtful; see the notes after them.", "substrate": {"formula": "HfSiO4", "space_group": "I4_1/amd", "lattice_lengths_A": [6.557, 6.557, 5.963], "face": "(110)", "cells_in_the_ending": 1, "outer_planes_before_relaxing": "O₂, HfSi at 0.9 Å, O₂ at 1.7 Å, O₂ at 2.3 Å", "on_the_relaxed_bare_face": "each element's outermost atom lies at a depth of 0.0 Å for O, 0.8 Å for Si and 1.0 Å for Hf", "hse06_gap_eV": 7.29, "r2scan_rvv10_gap_without_spin_orbit_coupling_eV": 6.06, "spin_orbit_coupling_included": true, "bare_ionisation_energy_eV": 9.47, "bare_electron_affinity_eV": 2.18}, "film": {"formula": "Na2PtO2", "space_group": "Immm", "lattice_lengths_A": [3.136, 4.539, 9.351], "face": "(001)", "cells_in_the_ending": 1, "outer_planes_before_relaxing": "Na, O at 0.3 Å, Pt at 1.6 Å, O at 3.0 Å", "on_the_relaxed_bare_face": "each element's outermost atom lies at a depth of 0.0 Å for Na, 0.1 Å for O and 1.5 Å for Pt", "note": "The lattice lengths are the unstrained crystal's, and the bare levels the strained film's.", "hse06_gap_eV": 3.19, "r2scan_rvv10_gap_without_spin_orbit_coupling_eV": 1.97, "spin_orbit_coupling_included": true, "bare_ionisation_energy_eV": 3.73, "bare_electron_affinity_eV": 0.55}, "fit": "2 cells of Na₂PtO₂(001) on 1 of HfSiO₄(110), with [1-10] along [1-1-1], in 27.6 Å² and 88 atoms; the film is strained by +2.1% and −4.9% in the plane and +2.2% along its normal", "values": {"valence_offset_eV": 5.37, "conduction_offset_eV": 1.26, "work_of_separation_J_per_m2": 0.41, "shortest_distance_across_A": 2.48, "interface_dipole_eV": -0.37, "alignment": "staggered (type II), with the lower conduction edge in HfSiO₄ and the higher valence edge in Na₂PtO₂"}, "standard_errors": {}, "definitions": {"valence_offset_eV": "The film's valence edge less the substrate's.", "conduction_offset_eV": "The film's conduction edge less the substrate's.", "work_of_separation_J_per_m2": "The energy to part the interface into two relaxed slabs, with the film still strained.", "shortest_distance_across_A": "The shortest distance between an atom of the substrate and one of the film.", "interface_dipole_eV": "How far joining raises the film's levels against the substrate's, from where a common vacuum level puts them."}, "search": ["the learned potential PET-MAD, with D3's dispersion, relaxed 32 placings, and has a work of separation of 0.87 J/m² for this one", "HfSiO₄ ends, before relaxing and in one cell of its face, in O₂, HfSi at 0.9 Å, O₂ at 1.7 Å, O₂ at 2.3 Å", "Na₂PtO₂ ends, before relaxing and in one cell of its face, in Na, O at 0.3 Å, Pt at 1.6 Å, O at 3.0 Å"], "other_endings": [], "bonding": "shortest distance across 2.48 Å (Na–O, the film's atom first); contacts within 1.17 times their covalent radii and 0.7 Å of both atoms' shortest: Na–O 7.2 per nm² at 2.48–2.71 Å, Na–Si 3.6 per nm² at 3.04 Å", "structure": {"cell_A": [[5.512, 0.0, 0.0], [-2.288, 5.015, 0.0], [0.0, 0.0, 51.2]], "symbols": "O O Hf Si O O O O Hf Si O O O O Hf Si O O O O Hf Si O O O O Hf Si O O O O Hf Si O O O O Hf Si O O O O Hf Si O O Na O Pt O Na Na O Pt O Na Na O Pt O Na Na O Pt O Na Na O Pt O Na Na O Pt O Na Na O Pt O Na Na O Pt O Na", "substrate_atoms": 48, "positions_from_the_learned_potential_A": [[4.17, 1.08, 6.6], [-0.93, 3.93, 6.58], [0.47, 5.01, 7.64], [-1.14, 2.51, 7.38], [3.02, 2.21, 8.33], [0.19, 2.81, 8.35], [1.32, 0.43, 9.03], [1.9, 4.59, 9.04], [1.61, 2.51, 9.85], [5.51, 0.0, 9.88], [-0.13, 1.36, 10.74], [3.36, 3.65, 10.73], [0.61, 3.65, 11.33], [2.62, 1.36, 11.32], [4.37, 2.51, 12.19], [2.76, -0.0, 12.19], [-0.84, 4.57, 13.05], [4.06, 0.44, 13.05], [2.92, 2.95, 13.65], [0.31, 2.07, 13.65], [5.51, -0.0, 14.51], [1.61, 2.51, 14.51], [1.47, 3.88, 15.37], [1.75, 1.14, 15.37], [4.51, 1.14, 15.97], [-1.28, 3.88, 15.97], [2.76, -0.0, 16.83], [4.37, 2.51, 16.83], [3.06, 2.07, 17.68], [0.16, 2.95, 17.68], [1.3, 0.44, 18.29], [1.92, 4.57, 18.29], [1.61, 2.51, 19.14], [5.51, -0.0, 19.14], [-0.13, 1.35, 20.05], [3.36, 3.67, 20.05], [0.59, 3.65, 20.64], [2.63, 1.36, 20.64], [4.37, 2.51, 21.46], [0.46, 5.01, 21.47], [-0.84, 4.6, 22.36], [4.04, 0.42, 22.38], [2.93, 2.84, 23.0], [0.28, 2.19, 23.01], [3.22, 5.0, 23.68], [1.61, 2.5, 23.97], [1.9, 3.86, 24.88], [1.32, 1.12, 24.85], [4.23, 2.39, 44.62], [0.68, 1.14, 44.49], [3.09, 4.91, 43.12], [0.67, 1.15, 41.71], [4.23, 2.4, 41.38], [3.09, 4.91, 39.96], [-0.48, 3.65, 39.65], [0.33, 4.91, 38.26], [-0.48, 3.65, 36.88], [3.09, 4.91, 36.59], [4.23, 2.4, 35.16], [0.67, 1.15, 34.88], [3.09, 4.91, 33.49], [2.28, 3.65, 32.11], [4.24, 2.41, 31.79], [3.09, 4.91, 30.35], [-0.47, 3.68, 30.08], [4.24, 2.41, 28.69], [3.45, 1.16, 27.35], [3.02, 4.83, 27.02], [0.33, 4.89, 44.62], [2.29, 3.65, 44.49], [1.48, 2.4, 43.12], [2.28, 3.66, 41.71], [0.33, 4.91, 41.38], [1.48, 2.4, 39.96], [3.42, 1.15, 39.65], [4.23, 2.4, 38.26], [3.42, 1.15, 36.88], [1.47, 2.4, 36.59], [0.33, 4.91, 35.16], [2.28, 3.65, 34.88], [1.48, 2.4, 33.49], [0.67, 1.15, 32.11], [0.34, 4.92, 31.79], [1.47, 2.4, 30.34], [3.43, 1.15, 30.08], [0.34, 4.92, 28.68], [-0.49, 3.66, 27.35], [1.46, 2.36, 26.94]], "relaxed_positions_A": [[4.17, 1.08, 6.6], [-0.93, 3.93, 6.58], [0.47, 5.01, 7.64], [-1.14, 2.51, 7.38], [3.02, 2.21, 8.33], [0.19, 2.81, 8.35], [1.32, 0.43, 9.03], [1.9, 4.59, 9.04], [1.61, 2.51, 9.85], [5.51, 0.0, 9.88], [-0.13, 1.36, 10.74], [3.36, 3.65, 10.73], [0.61, 3.65, 11.33], [2.62, 1.36, 11.32], [4.37, 2.51, 12.19], [2.76, 0.0, 12.19], [-0.84, 4.57, 13.05], [4.06, 0.44, 13.05], [2.92, 2.95, 13.65], [0.31, 2.07, 13.65], [5.51, 0.0, 14.51], [1.61, 2.51, 14.51], [1.47, 3.88, 15.37], [1.75, 1.14, 15.37], [4.51, 1.14, 15.97], [-1.28, 3.88, 15.97], [2.76, 0.0, 16.83], [4.37, 2.51, 16.83], [3.06, 2.07, 17.68], [0.16, 2.95, 17.68], [1.3, 0.44, 18.29], [1.92, 4.57, 18.29], [1.61, 2.51, 19.14], [5.51, 0.0, 19.14], [-0.14, 1.36, 20.01], [3.36, 3.65, 20.01], [0.6, 3.66, 20.6], [2.62, 1.36, 20.6], [4.37, 2.51, 21.49], [0.47, 5.02, 21.46], [-0.85, 4.59, 22.32], [4.07, 0.42, 22.33], [2.94, 2.83, 22.97], [0.29, 2.2, 22.98], [3.23, 5.01, 23.72], [1.61, 2.51, 23.94], [1.87, 3.89, 24.81], [1.37, 1.12, 24.79], [4.23, 2.39, 44.55], [0.68, 1.15, 44.42], [3.09, 4.92, 43.05], [0.67, 1.16, 41.64], [4.23, 2.41, 41.3], [3.09, 4.92, 39.89], [-0.48, 3.66, 39.58], [0.33, 4.92, 38.19], [-0.48, 3.66, 36.8], [3.09, 4.92, 36.52], [4.23, 2.41, 35.09], [0.67, 1.16, 34.8], [3.09, 4.92, 33.41], [2.28, 3.66, 32.04], [4.23, 2.41, 31.73], [3.09, 4.92, 30.31], [-0.48, 3.67, 29.99], [4.23, 2.4, 28.59], [3.45, 1.17, 27.23], [2.99, 4.78, 27.15], [0.33, 4.9, 44.55], [2.29, 3.66, 44.42], [1.48, 2.41, 43.05], [2.28, 3.67, 41.64], [0.33, 4.92, 41.3], [1.48, 2.41, 39.89], [3.42, 1.16, 39.58], [4.23, 2.41, 38.19], [3.42, 1.15, 36.8], [1.47, 2.41, 36.52], [0.33, 4.92, 35.09], [2.28, 3.66, 34.8], [1.48, 2.41, 33.41], [0.67, 1.16, 32.04], [0.33, 4.91, 31.74], [1.48, 2.41, 30.28], [3.43, 1.14, 29.99], [0.33, 4.91, 28.58], [-0.5, 3.65, 27.22], [1.42, 2.3, 26.97]], "largest_force_eV_per_A": 0.053}, "notes_on_the_results": {"warnings": ["The joined cell has next to no gap in r²SCAN, so the offsets depend on how the states there are filled."]}, "run_times": ["structure search with the learned potential PET-MAD and D3 (88 atoms): 137 s on 16 vCPUs (Intel Xeon).", "r²SCAN+rVV10 potentials and edges of a bulk crystal in our DFT code, 2 runs (5 to 12 atoms): 5 to 7 s each on 16 vCPUs (AMD EPYC).", "HSE06 band edges of a bulk crystal in our DFT code, 2 runs (5 to 12 atoms): 7 to 29 s each on 16 vCPUs (AMD EPYC, Intel Xeon).", "r²SCAN+rVV10 relaxation of a slab in our DFT code, 3 runs (40 to 88 atoms): 58 to 280 s each on 16 vCPUs (AMD EPYC).", "r²SCAN+rVV10 single point of a slab in our DFT code, 3 runs (40 to 88 atoms): 21 to 161 s each on 16 vCPUs (AMD EPYC, Intel Xeon)."]}